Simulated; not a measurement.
{"material": "P6₃mc Ru₇B₃(10-10) on P2/c InTaO₄(010)", "family": "metals on semiconductors and insulators", "design": {"substrate": "InTaO4", "film": "Ru7B3", "fit": 1}, "method": "One abrupt interface between two stoichiometric slabs in vacuum, at 0 K, with the film strained to the substrate. Indices are on the axes of each space group's standard setting. Each crystal was relaxed beforehand in r²SCAN+rVV10 in VASP. The learned potential PET-MAD ranked its faces and endings, and with D3 chose the arrangement, and but for magnetic metals and some other magnets set the film's thinning and inner displacements and each slab's far face, which DFT holds as they are. r²SCAN+rVV10 in our DFT code (PAW, 480 eV, dipole correction) relaxed up to 6 Å on each side of the interface, and the same atoms of each slab alone, for up to three pairs of endings. The values are those of the pair with the highest work of separation less the cost of its two cuts, which is the potential's less what the bare slabs gain in DFT. Band edges are those of the unstrained bulk crystals in HSE06, plus any spin–orbit shift from r²SCAN in VASP, lined up by the atoms' potentials in each slab's middle, and followed to the interface along any field there.", "check_against_measurements": {"summary": "The barriers were compared with published measurements on 249 pairs, whatever face was measured and with a pair's two barriers related by its measured gap, and were 0.45 eV off for electrons and 0.53 for holes (root mean square), with the largest misses on wide gaps. Their differences between two substrates under one metal beat predicting none, though for electrons only narrowly without the gaps of over 5 eV, but those between two metals on one substrate didn't: they were 0.44 eV off against 0.38, though 70% of those measured at 0.2 eV or more had the right sign. The works were compared with those of 62 pairs, mostly from liquid drops on ceramics or glass and then raised by 28% (the median by which the solid metals' calculated surface energies exceed their liquids' measured surface tensions), and were 0.76 J/m² too high on average, most of all on nitrides, SiC and diamond, and their differences were worse than predicting none (1.04 against 0.54 J/m²). The dipole is unchecked. Where two metals' barriers were calculated to differ by 0.65 eV or more, the measured difference was typically a third of that, so a ranking of metals is the calculation's, and may not hold in real contacts. The 25 electron barriers that were calculated at 0.6 eV or less, with 1.5 eV or more for holes, were 0.5 eV too low on average. About a fifth of the library was added after this comparison: most of its magnets, ordered alloys and semimetals, every crystal of over 24 atoms, and those with Pr, Nd or a noble gas. Eleven electron barriers with those metals, seven of them Cr's, were then 0.77 eV off, or 0.43 without Cr on BN, which was 2.2 eV too low. Three more were stopped unfinished.", "properties": {"electron barrier": {"bar": "missed, with an error in a change of substrate of 0.63 eV, against a bar of 0.40 and 1.31 for predicting no change", "least_change_taken_as_resolved": "0.65 eV"}, "hole barrier": {"bar": "missed, with an error in a change of substrate of 0.80 eV, against a bar of 0.40 and 1.71 for predicting no change", "least_change_taken_as_resolved": "0.8 eV"}}, "failed": {"a barrier's change between two metals on one substrate": "an error of 0.44 eV, against a bar of 0.40 and 0.38 for predicting no change", "work of separation": "an error in a change of 1.04 J/m², against a bar of 0.45 and 0.54 for predicting no change"}}, "known_limit": "Against measurements of liquid metals on crystals with a gap, this method's works of separation did worse than predicting no change. They are those of ideal, clean faces, and can be many times the measured ones, above all on diamond, SiC and nitrides.", "warnings": ["Nothing tests how far the two crystals would react in time, or whether this interface could be grown. Other faces, endings or oxygen contents can give very different values."], "caution": "Some of these results are doubtful; see the notes after them.", "substrate": {"formula": "InTaO4", "space_group": "P2/c", "lattice_lengths_A": [4.837, 5.782, 5.162], "face": "(010)", "cells_in_the_ending": 1, "outer_planes_before_relaxing": "O₂, In at 0.3 Å, Ta at 1.2 Å, O₂ at 1.6 Å", "on_the_relaxed_bare_face": "each element's outermost atom lies at a depth of 0.0 Å for O, 0.5 Å for In and 1.1 Å for Ta", "hse06_gap_eV": 5.36, "r2scan_rvv10_gap_without_spin_orbit_coupling_eV": 4.31, "spin_orbit_coupling_included": true, "bare_ionisation_energy_eV": 8.05, "bare_electron_affinity_eV": 2.69}, "film": {"formula": "Ru7B3", "space_group": "P6_3mc", "lattice_lengths_A": [7.454, 7.454, 4.7], "face": "(10-10)", "cells_in_the_ending": 1, "outer_planes_before_relaxing": "Ru₃, B₂ at 0.7 Å, Ru at 1.0 Å, RuB at 1.7 Å", "on_the_relaxed_bare_face": "each element's outermost atom lies at a depth of 0.0 Å for Ru and 0.2 Å for B", "note": "The lattice lengths are the unstrained crystal's, and the bare levels the strained film's.", "bare_work_function_eV": 4.78}, "fit": "2 cells of Ru₇B₃(10-10) on 3 of InTaO₄(010), with [0001] along [100], in 74.9 Å² and 224 atoms; the film is strained by +4.7% and +2.1% in the plane and −2.8% along its normal", "values": {"electron_barrier_eV": 1.72, "hole_barrier_eV": 3.64, "work_of_separation_J_per_m2": 1.77, "shortest_distance_across_A": 1.44, "interface_dipole_eV": 0.37}, "standard_errors": {}, "definitions": {"electron_barrier_eV": "The substrate's conduction edge less the Fermi level.", "hole_barrier_eV": "The Fermi level less the substrate's valence edge.", "work_of_separation_J_per_m2": "The energy to part the interface into two relaxed slabs, with the film still strained.", "shortest_distance_across_A": "The shortest distance between an atom of the substrate and one of the film.", "interface_dipole_eV": "How far joining raises the film's levels against the substrate's, from where a common vacuum level puts them."}, "search": ["the learned potential PET-MAD, with D3's dispersion, relaxed 30 placings of 3 pairs of endings, and has a work of separation of 1.92 J/m² for this one", "InTaO₄ ends, before relaxing and in one cell of its face, in O₂, In at 0.3 Å, Ta at 1.2 Å, O₂ at 1.6 Å", "Ru₇B₃ ends, before relaxing and in one cell of its face, in Ru₃, B₂ at 0.7 Å, Ru at 1.0 Å, RuB at 1.7 Å"], "other_endings": ["in the same DFT with Ru₇B₃ ending in Ru, Ru₃ at 1.3 Å, B₂ at 1.8 Å, Ru at 2.1 Å (the cut goes through a plane of Ru₃, and leaves it partly filled, with Ru), which ranks 0.28 J/m² behind: electron barrier 1.91 eV, hole barrier 3.45 eV, dipole +0.16 eV and work of separation 1.69 J/m², with a bare work function of 4.77 eV for Ru₇B₃ and Ru–O nearest across (its joined cell's furthest atom, of Ru, moved 0.84 Å; less sure, for the start of a reaction or of mixing)", "in the same DFT with Ru₇B₃ ending in Ru₂, B₂ at 0.4 Å, Ru at 0.8 Å, RuB at 1.5 Å (the cut goes through a plane of Ru₃, and leaves it partly filled, with Ru₂), which ranks 0.34 J/m² behind: electron barrier 2.12 eV, hole barrier 3.24 eV, dipole −0.19 eV and work of separation 1.62 J/m², with a bare work function of 4.62 eV for Ru₇B₃ and Ru–O nearest across (its joined cell's furthest atom, of O, moved 0.59 Å)"], "bonding": "shortest distance across 1.44 Å (B–O, the film's atom first); contacts within 1.17 times their covalent radii and 0.7 Å of both atoms' shortest: B–O 1.3 per nm² at 1.44 Å, Ru–O 5.3 per nm² at 2.06–2.15 Å, Ru–In 6.7 per nm² at 2.65–2.95 Å", "structure": {"cell_A": [[4.837, 0.0, 0.0], [0.359, 15.482, 0.0], [0.0, 0.0, 48.0]], "symbols": "O O In Ta O O O O Ta In O O O O In Ta O O O O Ta In O O O O In Ta O O O O Ta In O O O O In Ta O O O O Ta In O O O O In Ta O O O O Ta In O O O O In Ta O O O O Ta In O O O O In Ta O O O O Ta In O O O O In Ta O O O O Ta In O O O O In Ta O O O O Ta In O O O O In Ta O O O O Ta In O O O O In Ta O O O O Ta In O O O O In Ta O O O O Ta In O O Ru Ru Ru B B Ru Ru B Ru Ru Ru Ru B Ru Ru B B Ru Ru Ru Ru Ru Ru B B Ru Ru B Ru Ru Ru Ru B Ru Ru B B Ru Ru Ru Ru Ru Ru B B Ru Ru B Ru Ru Ru Ru B Ru Ru B B Ru Ru Ru Ru Ru Ru B B Ru Ru B Ru Ru Ru Ru B Ru Ru B B Ru Ru Ru", "substrate_atoms": 144, "positions_from_the_learned_potential_A": [[1.3, 2.28, 6.78], [3.59, 0.31, 6.78], [4.92, 3.88, 7.32], [2.45, 1.29, 7.9], [1.47, 4.89, 8.42], [3.54, 2.85, 8.42], [3.47, 0.31, 9.57], [1.43, 2.28, 9.57], [2.51, 3.87, 10.01], [4.87, 1.29, 10.82], [3.74, 3.09, 11.19], [1.27, 4.65, 11.19], [1.21, 2.07, 12.55], [3.69, 0.51, 12.55], [0.09, 3.87, 12.89], [2.45, 1.29, 13.75], [1.49, 4.84, 14.16], [3.53, 2.91, 14.16], [3.47, 0.33, 15.34], [1.43, 2.25, 15.34], [2.51, 3.87, 15.75], [0.03, 1.29, 16.61], [3.75, 3.09, 16.95], [1.27, 4.65, 16.95], [1.21, 2.07, 18.33], [3.69, 0.51, 18.33], [0.09, 3.87, 18.67], [2.45, 1.29, 19.53], [1.49, 4.84, 19.94], [3.53, 2.91, 19.94], [3.47, 0.33, 21.12], [1.43, 2.25, 21.12], [2.51, 3.87, 21.54], [0.03, 1.29, 22.4], [3.75, 3.09, 22.74], [1.27, 4.65, 22.74], [1.2, 2.09, 24.08], [3.67, 0.49, 24.07], [4.92, 3.88, 24.41], [2.44, 1.28, 25.24], [1.46, 4.87, 25.74], [3.53, 2.88, 25.68], [3.43, 0.33, 26.82], [1.4, 2.25, 26.83], [2.49, 3.86, 27.25], [4.81, 1.32, 28.01], [3.67, 3.07, 28.47], [1.38, 4.47, 28.62], [1.42, 7.44, 6.78], [3.71, 5.47, 6.78], [5.04, 9.04, 7.32], [2.57, 6.45, 7.9], [1.59, 10.05, 8.42], [3.66, 8.01, 8.42], [3.59, 5.47, 9.57], [1.55, 7.44, 9.57], [2.63, 9.03, 10.01], [4.99, 6.45, 10.82], [3.86, 8.25, 11.19], [1.39, 9.81, 11.19], [1.33, 7.23, 12.55], [3.81, 5.67, 12.55], [5.05, 9.03, 12.89], [2.57, 6.45, 13.75], [1.61, 10.0, 14.16], [3.65, 8.07, 14.16], [3.59, 5.49, 15.34], [1.55, 7.42, 15.34], [2.63, 9.03, 15.75], [4.99, 6.45, 16.61], [3.86, 8.25, 16.95], [1.39, 9.81, 16.95], [1.33, 7.23, 18.33], [3.81, 5.67, 18.33], [5.05, 9.03, 18.67], [2.57, 6.45, 19.53], [1.61, 10.0, 19.94], [3.65, 8.07, 19.94], [3.59, 5.49, 21.12], [1.55, 7.42, 21.12], [2.63, 9.03, 21.54], [4.99, 6.45, 22.4], [3.86, 8.25, 22.74], [1.39, 9.81, 22.74], [1.36, 7.24, 24.15], [3.81, 5.68, 24.13], [0.25, 9.06, 24.42], [2.58, 6.46, 25.33], [1.64, 9.96, 25.79], [3.73, 8.06, 25.73], [3.63, 5.46, 26.91], [1.66, 7.37, 26.99], [2.81, 9.02, 27.26], [0.27, 6.27, 28.2], [3.97, 8.42, 28.57], [1.64, 9.75, 28.67], [1.54, 12.6, 6.78], [3.83, 10.63, 6.78], [5.16, 14.2, 7.32], [2.68, 11.61, 7.9], [1.71, 15.21, 8.42], [3.78, 13.17, 8.42], [3.71, 10.63, 9.57], [1.67, 12.6, 9.57], [2.75, 14.19, 10.01], [5.11, 11.61, 10.82], [3.98, 13.41, 11.19], [1.51, 14.97, 11.19], [1.45, 12.39, 12.55], [3.92, 10.83, 12.55], [5.17, 14.19, 12.89], [2.69, 11.61, 13.75], [1.73, 15.16, 14.16], [3.76, 13.23, 14.16], [3.71, 10.65, 15.34], [1.67, 12.58, 15.34], [2.75, 14.19, 15.75], [5.11, 11.61, 16.61], [3.98, 13.41, 16.95], [1.51, 14.97, 16.95], [1.45, 12.39, 18.33], [3.92, 10.83, 18.33], [5.17, 14.19, 18.67], [2.69, 11.61, 19.53], [1.73, 15.16, 19.94], [3.76, 13.23, 19.94], [3.71, 10.65, 21.12], [1.67, 12.58, 21.12], [2.75, 14.19, 21.54], [5.11, 11.61, 22.4], [3.98, 13.41, 22.74], [1.51, 14.97, 22.74], [1.43, 12.36, 24.15], [3.92, 10.82, 24.15], [5.15, 14.17, 24.4], [2.69, 11.61, 25.34], [1.67, 15.17, 25.67], [3.72, 13.25, 25.68], [3.78, 10.71, 26.96], [1.63, 12.54, 26.96], [2.67, 14.21, 27.25], [0.32, 11.67, 28.39], [3.89, 13.47, 28.46], [1.56, 15.02, 28.49], [2.46, 0.24, 41.22], [1.36, 13.36, 41.07], [1.1, 2.6, 41.06], [4.15, 13.96, 40.92], [3.86, 2.0, 40.94], [3.67, 4.12, 40.42], [0.08, 0.25, 40.13], [1.58, 4.11, 39.72], [2.69, 1.73, 39.12], [2.95, 14.25, 39.13], [0.52, 13.34, 38.63], [0.25, 2.65, 38.63], [3.97, 0.22, 38.19], [2.98, 11.85, 37.88], [1.07, 0.26, 37.31], [1.62, 2.44, 37.02], [1.88, 13.53, 36.99], [3.57, 1.67, 36.56], [3.83, 14.32, 36.56], [0.42, 4.13, 36.37], [2.84, 4.13, 35.21], [1.14, 1.65, 35.04], [1.39, 14.35, 35.06], [4.06, 2.46, 34.56], [4.31, 13.5, 34.61], [3.51, 0.26, 34.26], [0.38, 4.12, 33.66], [1.55, 0.19, 33.43], [2.91, 13.3, 32.96], [2.69, 2.69, 32.94], [0.28, 1.67, 32.45], [0.47, 14.24, 32.51], [4.02, 4.1, 31.84], [2.8, 0.25, 31.6], [1.26, 4.15, 31.0], [1.92, 13.93, 30.92], [1.61, 1.92, 30.77], [3.86, 13.38, 30.49], [3.6, 2.6, 30.46], [0.4, 0.15, 30.33], [2.64, 7.99, 41.22], [1.18, 5.62, 41.07], [1.28, 10.34, 41.06], [3.97, 6.22, 40.92], [4.03, 9.74, 40.94], [3.85, 11.86, 40.42], [0.26, 7.99, 40.13], [1.76, 11.85, 39.72], [2.87, 9.47, 39.12], [2.77, 6.51, 39.13], [0.34, 5.6, 38.63], [0.43, 10.39, 38.63], [4.15, 7.96, 38.19], [2.8, 4.11, 37.88], [1.25, 8.0, 37.31], [1.8, 10.18, 37.02], [1.7, 5.79, 36.99], [3.75, 9.41, 36.56], [3.65, 6.58, 36.56], [0.6, 11.87, 36.37], [3.02, 11.87, 35.21], [1.33, 9.39, 35.04], [1.22, 6.6, 35.03], [4.22, 10.17, 34.55], [4.12, 5.79, 34.59], [3.69, 8.02, 34.26], [0.56, 11.82, 33.68], [1.75, 7.98, 33.4], [2.74, 5.61, 33.0], [2.81, 10.4, 32.97], [0.45, 9.45, 32.46], [0.35, 6.55, 32.46], [4.16, 11.85, 31.86], [2.58, 8.07, 31.45], [1.44, 11.78, 31.11], [1.56, 6.32, 30.74], [1.66, 9.76, 30.12], [3.57, 5.65, 30.54], [3.79, 10.34, 30.53], [4.99, 7.96, 30.29]], "relaxed_positions_A": [[1.3, 2.28, 6.78], [3.59, 0.31, 6.78], [4.92, 3.88, 7.32], [2.45, 1.29, 7.9], [1.47, 4.89, 8.42], [3.54, 2.85, 8.42], [3.47, 0.31, 9.57], [1.43, 2.28, 9.57], [2.51, 3.87, 10.01], [4.87, 1.29, 10.82], [3.74, 3.09, 11.19], [1.27, 4.65, 11.19], [1.21, 2.07, 12.55], [3.69, 0.51, 12.55], [0.09, 3.87, 12.89], [2.45, 1.29, 13.75], [1.49, 4.84, 14.16], [3.53, 2.91, 14.16], [3.47, 0.33, 15.34], [1.43, 2.25, 15.34], [2.51, 3.87, 15.75], [0.03, 1.29, 16.61], [3.75, 3.09, 16.95], [1.27, 4.65, 16.95], [1.21, 2.07, 18.33], [3.69, 0.51, 18.33], [0.09, 3.87, 18.67], [2.45, 1.29, 19.53], [1.49, 4.84, 19.94], [3.53, 2.91, 19.94], [3.47, 0.33, 21.12], [1.43, 2.25, 21.12], [2.51, 3.87, 21.54], [0.03, 1.29, 22.4], [3.75, 3.09, 22.74], [1.27, 4.65, 22.74], [1.2, 2.09, 24.07], [3.67, 0.49, 24.06], [4.92, 3.88, 24.44], [2.44, 1.28, 25.25], [1.47, 4.88, 25.7], [3.52, 2.88, 25.67], [3.44, 0.35, 26.83], [1.38, 2.24, 26.83], [2.48, 3.85, 27.25], [4.81, 1.34, 28.09], [3.64, 3.1, 28.5], [1.3, 4.47, 28.52], [1.42, 7.44, 6.78], [3.71, 5.47, 6.78], [5.04, 9.04, 7.32], [2.57, 6.45, 7.9], [1.59, 10.05, 8.42], [3.66, 8.01, 8.42], [3.59, 5.47, 9.57], [1.55, 7.44, 9.57], [2.63, 9.03, 10.01], [4.99, 6.45, 10.82], [3.86, 8.25, 11.19], [1.39, 9.81, 11.19], [1.33, 7.23, 12.55], [3.81, 5.67, 12.55], [5.05, 9.03, 12.89], [2.57, 6.45, 13.75], [1.61, 10.0, 14.16], [3.65, 8.07, 14.16], [3.59, 5.49, 15.34], [1.55, 7.42, 15.34], [2.63, 9.03, 15.75], [4.99, 6.45, 16.61], [3.86, 8.25, 16.95], [1.39, 9.81, 16.95], [1.33, 7.23, 18.33], [3.81, 5.67, 18.33], [5.05, 9.03, 18.67], [2.57, 6.45, 19.53], [1.61, 10.0, 19.94], [3.65, 8.07, 19.94], [3.59, 5.49, 21.12], [1.55, 7.42, 21.12], [2.63, 9.03, 21.54], [4.99, 6.45, 22.4], [3.86, 8.25, 22.74], [1.39, 9.81, 22.74], [1.36, 7.26, 24.13], [3.82, 5.7, 24.12], [0.25, 9.06, 24.46], [2.58, 6.47, 25.34], [1.63, 9.99, 25.81], [3.73, 8.07, 25.77], [3.62, 5.46, 26.89], [1.64, 7.39, 26.97], [2.77, 9.04, 27.29], [0.26, 6.27, 28.19], [3.92, 8.52, 28.64], [1.56, 9.71, 28.7], [1.54, 12.6, 6.78], [3.83, 10.63, 6.78], [5.16, 14.2, 7.32], [2.68, 11.61, 7.9], [1.71, 15.21, 8.42], [3.78, 13.17, 8.42], [3.71, 10.63, 9.57], [1.67, 12.6, 9.57], [2.75, 14.19, 10.01], [5.11, 11.61, 10.82], [3.98, 13.41, 11.19], [1.51, 14.97, 11.19], [1.45, 12.39, 12.55], [3.92, 10.83, 12.55], [5.17, 14.19, 12.89], [2.69, 11.61, 13.75], [1.73, 15.16, 14.16], [3.76, 13.23, 14.16], [3.71, 10.65, 15.34], [1.67, 12.58, 15.34], [2.75, 14.19, 15.75], [5.11, 11.61, 16.61], [3.98, 13.41, 16.95], [1.51, 14.97, 16.95], [1.45, 12.39, 18.33], [3.92, 10.83, 18.33], [5.17, 14.19, 18.67], [2.69, 11.61, 19.53], [1.73, 15.16, 19.94], [3.76, 13.23, 19.94], [3.71, 10.65, 21.12], [1.67, 12.58, 21.12], [2.75, 14.19, 21.54], [5.11, 11.61, 22.4], [3.98, 13.41, 22.74], [1.51, 14.97, 22.74], [1.44, 12.36, 24.13], [3.91, 10.82, 24.15], [5.15, 14.18, 24.43], [2.69, 11.63, 25.36], [1.68, 15.17, 25.67], [3.73, 13.25, 25.69], [3.76, 10.72, 26.97], [1.63, 12.56, 26.95], [2.68, 14.23, 27.26], [0.32, 11.69, 28.42], [3.92, 13.51, 28.46], [1.56, 15.02, 28.5], [2.47, 0.18, 41.27], [1.37, 13.3, 41.12], [1.1, 2.53, 41.11], [4.16, 13.9, 40.97], [3.86, 1.94, 40.99], [3.68, 4.06, 40.47], [0.09, 0.18, 40.18], [1.58, 4.04, 39.77], [2.7, 1.67, 39.17], [2.96, 14.18, 39.18], [0.52, 13.28, 38.67], [0.26, 2.59, 38.67], [3.97, 0.16, 38.24], [2.98, 11.79, 37.93], [1.08, 0.19, 37.36], [1.63, 2.37, 37.07], [1.88, 13.47, 37.04], [3.57, 1.6, 36.6], [3.83, 14.26, 36.6], [0.42, 4.06, 36.42], [2.84, 4.07, 35.26], [1.16, 1.57, 35.07], [1.41, 14.3, 35.09], [4.09, 2.42, 34.64], [4.34, 13.41, 34.67], [3.55, 0.19, 34.3], [0.39, 4.04, 33.71], [1.56, 0.13, 33.47], [2.91, 13.23, 33.0], [2.72, 2.6, 33.02], [0.32, 1.63, 32.46], [0.44, 14.17, 32.56], [4.01, 4.02, 31.87], [2.82, 0.18, 31.68], [1.34, 4.1, 31.2], [1.93, 13.88, 30.97], [1.6, 1.86, 30.74], [3.85, 13.28, 30.52], [3.53, 2.54, 30.5], [0.38, 0.09, 30.4], [2.64, 7.92, 41.27], [1.19, 5.56, 41.12], [1.28, 10.28, 41.11], [3.98, 6.16, 40.97], [4.04, 9.68, 40.99], [3.86, 11.8, 40.47], [0.27, 7.92, 40.18], [1.76, 11.78, 39.77], [2.88, 9.41, 39.17], [2.78, 6.44, 39.18], [0.34, 5.54, 38.67], [0.44, 10.33, 38.67], [4.15, 7.9, 38.24], [2.8, 4.05, 37.93], [1.26, 7.94, 37.36], [1.81, 10.11, 37.07], [1.7, 5.73, 37.04], [3.75, 9.35, 36.6], [3.65, 6.51, 36.6], [0.6, 11.81, 36.42], [3.02, 11.81, 35.26], [1.33, 9.31, 35.08], [1.26, 6.59, 35.09], [4.25, 10.11, 34.6], [4.2, 5.71, 34.65], [3.72, 7.94, 34.33], [0.54, 11.74, 33.71], [1.78, 7.93, 33.4], [2.77, 5.57, 33.07], [2.82, 10.34, 33.02], [0.46, 9.4, 32.46], [0.35, 6.47, 32.51], [4.14, 11.74, 31.87], [2.61, 7.99, 31.5], [1.42, 11.69, 31.15], [1.55, 6.27, 30.76], [1.57, 9.7, 30.14], [3.54, 5.57, 30.59], [3.73, 10.23, 30.53], [4.97, 7.88, 30.29]], "largest_force_eV_per_A": 0.054}, "notes_on_the_results": {"warnings": ["The crystals have begun to react or mix, and the values include that. These atoms have lost at least half of their shortest bonds to their own crystal, and are bonded to the other: 1 O of InTaO₄ (from In to Ru)."]}, "run_times": ["structure search with the learned potential PET-MAD and D3 (224 atoms): 506 s on 16 vCPUs (Intel Xeon).", "r²SCAN+rVV10 potentials and edges of a bulk crystal in our DFT code (12 atoms): 5 s on 16 vCPUs (AMD EPYC).", "HSE06 band edges of a bulk crystal in our DFT code (12 atoms): 8 s on 16 vCPUs (AMD EPYC).", "r²SCAN+rVV10 relaxation of a slab in our DFT code, 7 runs (80 to 224 atoms): 125 to 3,912 s each on 16 vCPUs (Intel Xeon).", "r²SCAN+rVV10 single point of a slab in our DFT code, 3 runs (224 atoms): 345 to 386 s each on 60 vCPUs (Intel Xeon).", "r²SCAN+rVV10 single point of a slab in our DFT code, 4 runs (80 to 144 atoms): 79 to 335 s each on 16 vCPUs (Intel Xeon)."]}